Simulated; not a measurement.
{"reaction": "Ni(CH2CHCH2)Cp + SiH(CH3)3 → NiHCp + Si(CH2CHCH2)(CH3)3", "what": "Exchange of ligands in the gas: CH2CHCH2 on Ni changes places with H on the Si of SiH(CH3)3.", "abbreviations": {"Cp": "cyclopentadienyl, C5H5", "CH2CHCH2": "allyl"}, "about": "One reaction of two uncharged molecules in the gas. The first is a precursor for atomic layer or chemical vapour deposition, a fragment of one or the product of its earlier exchanges, and the other a co-reactant, etchant, by-product or radical that it may meet. Such reactions run where doses overlap, and are only analogues of those on a surface. The reaction was listed by rule, so the same pair may react faster in another way, and its molecules may never have been made. Each is taken as a monomer, though some, such as BH3 and many of Al's, dimerise. Formulas show which atoms are joined, and no multiple bonds.", "method": {"program": "PySCF 2.15.1, in Gaussian basis sets with density fitting. Elements beyond Kr have scalar-relativistic core potentials, and lighter ones no relativity.", "search": "The learned potential OrbMol-v2 searched each molecule's shapes, conformers and spins. It sought the path from random guesses with the bonds half made, and by drawing the free molecules together, and followed each saddle down on both sides. Isomers of one complex are taken to interconvert freely.", "structures": "The lowest few forms of each molecule and the lowest path's saddles were relaxed in ωB97X-D3(BJ), in def2-TZVP with def2-SVP on C and H. So were that path's intermediates, and the reactants' complex and the deepest one where the potential binds them by over 34 kJ/mol, in one whole spin. That functional also gave the harmonic vibrations (by finite differences), the dipoles, the Mayer bond orders and the Hirshfeld charges, whose free atoms are spherical, spin-restricted Hartree–Fock ones.", "energies": "Single points on those structures in def2-TZVPD, with no counterpoise correction. ωB97M-V is the main method, and each molecule has the spin that is lowest in it. Open shells are unrestricted, and so is a singlet saddle, pair's complex or molecule with a partly filled d shell, where ωB97X-D3(BJ) finds that lower. Those states were tested for stability only in that functional, from which the others start. The d⁰ molecules of Cr, Ru and Os were tested too, unless a doubt says otherwise, but are taken as open shells only where all four functionals prefer that by 8 kJ/mol or more, since exact exchange favours it. Other singlet molecules are restricted and untested. r²SCAN has no exact exchange, and usually puts barriers too low. Spin–orbit coupling is left out, but for the levels of free O, OH and halogen atoms, which are from separate first-order PBE0 runs in our DFT code.", "CCSD(T)": "On restricted Hartree–Fock orbitals with a frozen core, in def2-TZVPP, plus MP2's change on going to def2-QZVPP. It isn't extrapolated to a complete basis. Transition metals' outer s and p shells, and the d shells of Ga to Br and In to I, are correlated in these valence bases with no counterpoise correction, which overbinds their saddles and complexes (by up to 26 kJ/mol, or 39%, in a few tests in MP2).", "thermal_terms": "Ideal gases at 1 bar, of rigid rotors with unscaled harmonic vibrations, each in one conformer. The entropy of modes under about 100 cm⁻¹ is damped by Grimme's formula. All the methods share these terms.", "rates": "Transition-state theory from the free reactants over each saddle, with Eckart's tunnelling. That is in series with their meeting, as hard spheres 5 Å across, and with the products' parting, by detailed balance with such a meeting (or for a single product, with its falling apart at kT/h). They're forward rates, in the limit of high pressure, with any complex in a steady state. An error of 10 kJ/mol changes one eightfold at 300 °C. The shared entropies' error can be tenfold too, and isn't in the spread."}, "known_errors": ["Against measurements on small molecules, ωB97M-V missed three of our five marks. Its reaction enthalpies are off by 7 kJ/mol on average (8%) in 27 cases with no transition metal, which passed, and by 20 (24%) in 14 with one, which missed. Its 16 rates of abstraction are off threefold on average, which passed. Its 12 other rates are off twentyfold, and their changes between like cases by 106%, which missed. The worst are its only two of transition metals: Ti(NMe2)4 with NH3 is ten million times too slow, for no known reason, and Fe(CO)4 with H2, which changes spin, 20,000 times too fast. Its 20 activation energies are off by 7 kJ/mol (42%), which missed. In that order CCSD(T), which lacks that Ti case, is off by 6%, 16%, elevenfold, eightfold and 21%. Four more cases have no calculated rate. Nearly all the rates are of silanes and germanes, and none is of Mo, W, Ru, Rh or Ir, nor of an exchange between centres, a silylation, an addition to an oxo or a transfer of O.", "In 47 random cases with a rate, most of them small, a separate search from other random starts gave one over ten times higher in 1 (2%), by 300,000 times, and over ten times lower in 2.", "DFT refines only the potential's lowest saddle for a stage, unless that fails. "], "molecules": {"Ni(CH2CHCH2)Cp": {"spin": "singlet", "reacting_bonds": ["Ni–C 1.94 Å, order 0.55; summed over that group's 3 donor atoms, 1.96"], "charges_e": ["Ni +0.10"], "dipole_D": 0.98, "symmetry_number": 1}, "SiH(CH3)3": {"spin": "singlet", "reacting_bonds": ["Si–H 1.49 Å, order 0.94"], "charges_e": ["Si +0.36"], "dipole_D": 0.64, "symmetry_number": 3}, "NiHCp": {"spin": "triplet", "other_spins_over_it_kJ_mol": {"singlet, as one determinant that mixes spins (⟨S²⟩ is 0.81 in ωB97M-V), so the pure spin's gap can be twice this": {"ωB97M-V": 37.1, "PW6B95-D3(BJ)": 34.8, "PBE0-D3(BJ)": 36.5, "r²SCAN-D4": 28.4}}, "reacting_bonds": ["Ni–H 1.54 Å, order 0.97"], "charges_e": ["Ni +0.21"], "dipole_D": 1.99, "symmetry_number": 1}, "Si(CH2CHCH2)(CH3)3": {"spin": "singlet", "reacting_bonds": ["Si–C 1.89 Å, order 1.03"], "charges_e": ["Si +0.39"], "dipole_D": 0.63, "symmetry_number": 1}}, "reaction_enthalpy_at_298_K_kJ_mol": {"ωB97M-V": 83.3, "PW6B95-D3(BJ)": 91.6, "PBE0-D3(BJ)": 84.9, "r²SCAN-D4": 131.2, "CCSD(T)": 156.5, "range": "73.2 kJ/mol, 67% of their mean size", "signs": "agree"}, "of_which_zero_point_kJ_mol": -8.7, "reaction_entropy_at_298_K_J_mol_K": 51.2, "ωB97M-V_reaction_free_energy_at_1_bar_kJ_mol": {"100 °C": 64.6, "200 °C": 59.9, "300 °C": 55.3, "400 °C": 50.7}, "paths": [{"whole_spin": "singlet", "tries": 168, "path": "The lowest found. A lower one may exist.", "stages": [{"saddle_between": "the reactants' complex and the products' complex, by descents on the potential, whose saddle is like this one", "imaginary_mode_cm-1": "135i", "enthalpy_over_the_free_reactants_at_298_K_kJ_mol": {"ωB97M-V": 99.7, "PW6B95-D3(BJ)": 108.6, "PBE0-D3(BJ)": 104.2, "r²SCAN-D4": 114.4, "range": "14.7 kJ/mol, 14% of their mean size", "signs": "agree"}, "of_which_zero_point_kJ_mol": 2.5, "entropy_at_298_K_J_mol_K": -177.7, "parting": ["Ni–C 2.05 Å, order 0.44", "Si–H 2.32 Å, order 0.16"], "forming": ["Ni–H 1.44 Å, order 0.80", "Si–C 2.08 Å, order 0.61"], "other_bonds_between_the_two": ["Ni–Si 2.41 Å, order 0.41"], "charge_on_the_first_reactants_atoms_e": 0.0, "structure_Å": "Ni 0.00 0.00 0.00; C -3.61 -1.74 -1.62; H -4.60 -1.35 -1.86; H -3.44 -2.81 -1.81; C -2.65 -0.96 -1.13; H -2.86 0.10 -0.96; C -1.26 -1.42 -0.79; H -0.54 -1.01 -1.54; H -1.15 -2.50 -0.96; C 1.28 1.57 0.26; H 2.31 1.45 0.60; C 0.15 1.84 1.10; H 0.16 1.88 2.19; C -0.98 1.94 0.27; H -2.01 2.10 0.59; C -0.53 1.85 -1.10; H -1.18 1.90 -1.98; C 0.86 1.69 -1.11; H 1.50 1.58 -1.99; C 0.28 -3.33 1.22; H 0.31 -3.86 0.25; H 1.30 -3.02 1.46; H -0.05 -4.06 1.98; Si -0.91 -1.88 1.21; H 1.03 -0.94 0.37; C -2.63 -2.60 1.49; H -3.41 -1.83 1.52; H -2.62 -3.11 2.47; H -2.92 -3.34 0.72; C -0.66 -0.90 2.80; H -0.88 -1.58 3.64; H -1.35 -0.04 2.87; H 0.37 -0.52 2.91"}], "lowest_complexes_found": [{"what": "the products' complex", "enthalpy_over_the_free_reactants_at_298_K_kJ_mol": {"ωB97M-V": -21.1, "PW6B95-D3(BJ)": -8.1, "PBE0-D3(BJ)": -21.9, "r²SCAN-D4": -25.2, "range": "17.1 kJ/mol, 90% of their mean size", "signs": "agree"}, "entropy_at_298_K_J_mol_K": -168.9, "parting": ["Ni–C 1.98 Å, order 0.65; summed over that group's 3 donor atoms, 1.26", "Si–H 3.56 Å, order 0.00"], "forming": ["Ni–H 1.44 Å, order 0.91", "Si–C 1.89 Å, order 1.03"], "charge_on_the_first_reactants_atoms_e": -0.03}]}, {"whole_spin": "triplet", "tries": 208, "path": "The lowest found. A lower one may exist.", "stages": [{"saddle_between": "the reactants' complex and the products' complex, by descents on the potential, whose saddle is like this one", "imaginary_mode_cm-1": "94i", "enthalpy_over_the_free_reactants_at_298_K_kJ_mol": {"ωB97M-V": 114.8, "PW6B95-D3(BJ)": 113.3, "PBE0-D3(BJ)": 106.6, "r²SCAN-D4": 132.0, "range": "25.4 kJ/mol, 22% of their mean size", "signs": "agree"}, "of_which_zero_point_kJ_mol": 1.8, "entropy_at_298_K_J_mol_K": -172.9, "parting": ["Ni–C 2.13 Å, order 0.35; summed over that group's 3 donor atoms, 1.01", "Si–H 1.92 Å, order 0.33"], "forming": ["Ni–H 1.57 Å, order 0.61", "Si–C 2.12 Å, order 0.66"], "other_bonds_between_the_two": ["Ni–Si 2.57 Å, order 0.32"], "charge_on_the_first_reactants_atoms_e": 0.12, "spin_on_them": 1.86, "structure_Å": "Ni 0.00 0.00 0.00; C -1.53 -1.69 0.76; H -1.07 -1.84 1.74; H -1.67 -2.57 0.13; C -2.04 -0.48 0.39; H -2.57 -0.41 -0.57; C -1.81 0.77 1.16; H -2.23 0.67 2.17; H -2.25 1.65 0.68; C 1.43 -0.68 -1.60; H 2.00 -1.60 -1.52; C 0.13 -0.55 -2.17; H -0.47 -1.36 -2.59; C -0.27 0.81 -2.06; H -1.22 1.23 -2.40; C 0.78 1.52 -1.42; H 0.78 2.59 -1.19; C 1.83 0.61 -1.15; H 2.77 0.84 -0.65; C 1.68 2.04 1.93; H 1.93 2.66 2.81; H 1.73 2.69 1.05; H 2.44 1.25 1.82; Si -0.05 1.33 2.20; H 0.65 -0.27 1.41; C -0.07 0.33 3.80; H 0.76 -0.40 3.82; H 0.05 1.01 4.66; H -1.01 -0.22 3.95; C -0.94 2.96 2.63; H -0.37 3.49 3.41; H -1.97 2.83 3.01; H -0.99 3.63 1.76"}]}], "rates": {"whole_spin": "singlet", "°C": [100, 200, 300, 400], "log10_rate_constant_cm3_per_molecule_and_s": {"ωB97M-V": [-29.7, -26.7, -24.6, -23.2], "PW6B95-D3(BJ)": [-31.0, -27.6, -25.4, -23.9], "PBE0-D3(BJ)": [-30.4, -27.2, -25.0, -23.5], "r²SCAN-D4": [-31.8, -28.3, -26.0, -24.3], "range": [2.1, 1.6, 1.4, 1.1]}, "ωB97M-V_log10_chance_per_collision": [-20.2, -17.2, -15.2, -13.8], "ωB97M-V_limited_at_300_°C_by": "a saddle", "ωB97M-V_tunnelling_factor_at_the_highest_saddle": [1.0, 1.0, 1.0, 1.0]}, "doubts": ["Some of these results are doubtful; see the notes after them."], "notes_on_the_results": {"doubts": ["CCSD(T) is unsure for Ni(CH2CHCH2)Cp, whose T1 diagnostic is 0.048.", "CCSD(T) is unsure for NiHCp, whose T1 diagnostic is 0.051.", "On the potential the singlet saddle's descent towards the reactants stops in a strained form, about 42 kJ/mol over them. The way between the two wasn't sought, so the barrier may be higher.", "The rate is the singlet path's, which the products in their lowest spins can reach only by a change of spin. That crossing wasn't calculated, and can make it far slower, unless they can first form in that spin at little cost."]}, "run_times": ["search over shapes, conformers and spins, with the learned potential OrbMol-v2, 4 runs (12 to 21 atoms): 17 to 191 s each on 4 vCPUs (AMD EPYC, Intel Xeon).", "ωB97X-D3(BJ) relaxations and vibrations, and single points in four functionals, in PySCF, 3 runs (12 to 21 atoms): 797 to 1,217 s each on 8 vCPUs (AMD EPYC, Intel Xeon).", "ωB97X-D3(BJ) relaxations and vibrations, and single points in four functionals, in PySCF (14 atoms): 213 s on 4 vCPUs (AMD EPYC).", "search for a reaction's path, with the learned potential OrbMol-v2, 4 runs (33 atoms): 1,549 to 2,514 s each on 16 vCPUs (AMD EPYC).", "ωB97X-D3(BJ) saddle search and vibrations, and single points in four functionals, in PySCF, 2 runs (33 atoms): 3,452 to 5,075 s each on 16 vCPUs (AMD EPYC).", "ωB97X-D3(BJ) relaxation of a complex, its vibrations, and single points in four functionals, in PySCF (33 atoms): 4,223 s on 16 vCPUs (AMD EPYC).", "CCSD(T) in a triple-zeta basis, and MP2 in that and a quadruple-zeta one, in PySCF, 2 runs (19 to 21 atoms): 2,741 to 6,221 s each on 32 vCPUs (AMD EPYC).", "CCSD(T) in a triple-zeta basis, and MP2 in that and a quadruple-zeta one, in PySCF (14 atoms): 525 s on 8 vCPUs (Intel Xeon).", "CCSD(T) in a triple-zeta basis, and MP2 in that and a quadruple-zeta one, in PySCF (12 atoms): 10,033 s on 16 vCPUs (AMD EPYC)."]}